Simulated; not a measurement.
{"series": "Core-level shifts of the host's atoms around a guest on a site of Si in hafnon, HfSiO₄", "what_changes": "the guest and the charge, and with them at times the shape or the kind of site", "about": "These values are gathered from the members' own records, and the series may have further members that aren't given here. A pair of members is compared in the methods that have both. The methods disagree on it if two put it in opposite orders, each by more than any stated margin, and it's otherwise too close to tell if one is within that margin. Signs are counted likewise. A percentage is null where the mean size is within the margin. Agreement between methods doesn't show that they're right.", "quantities": [{"quantity": "the O 1s shift of any O that is bonded to H, or else of the defect's own O, or else of the one whose bonds it changes most, or if our count of bonds finds none, of the one within 5.5 Å that has the largest initial-state shift, against its own site in the perfect crystal (or, if it's on none, the mean of the sites), in eV", "methods_and_checks": ["Each is a ΔSCF shift in VASP, with a whole core hole, on r²SCAN's structure in a cell of 180 sites, and is positive for a higher binding energy. A small v is a vacancy. This method missed its lab check: r²SCAN's shifts of hosts' atoms were a mean 56% off those measured for the same bonds at surfaces, at interfaces and in films, mostly too large at charged defects and too small at neutral ones, and its shifts of guests were 89% off. That of Si–H in silicon had the wrong sign, and no metal's line was checked."], "members": [{"member": "Al_Si(-1)", "note": "The O is on or near a site of its own, 1.7 Å from the nearest part of the defect, and has 1 Al at 1.72 Å and 2 Hf at 2.03 to 2.18 Å.", "r²SCAN": -1.24, "HSE06": -1.25, "PBEsol": -1.18}, {"member": "B_Si(-1)", "note": "The O is on or near a site of its own, 1.5 Å from the nearest part of the defect, and has 1 B at 1.51 Å and 2 Hf at 2.11 to 2.19 Å.", "r²SCAN": -1.08, "HSE06": -1.1, "PBEsol": -1.01}, {"member": "P_Si(+1)", "note": "The O is on or near a site of its own, 1.5 Å from the nearest part of the defect, and has 1 P at 1.54 Å and 2 Hf at 2.21 to 2.35 Å.", "r²SCAN": 1.43, "HSE06": 1.44, "PBEsol": 1.32}, {"member": "P_Si(-1)", "note": "The O is on or near a site of its own, 1.6 Å from the nearest part of the defect, and has 1 P at 1.57 Å and 2 Hf at 2.20 to 2.24 Å. Another O's initial-state shift in r²SCAN is the other way, -2.09 eV against this one's +0.38.", "r²SCAN": 0.24, "HSE06": 0.23, "PBEsol": 0.21}], "agreement": {"margin": 0.1, "all methods": {"on_each_member's_sign": {"agree": 4, "disagree": 0}, "on_each_pair's_order": {"agree": 6, "disagree": 0}}, "HSE06 against r²SCAN": {"on_each_member's_sign": {"agree": 4, "disagree": 0}, "on_each_pair's_order": {"agree": 6, "disagree": 0}, "mean_difference": -0.0075, "mean_absolute_difference_as_percent_of_the_mean_size": 1.3, "mean_absolute_difference_in_changes_between_members_as_percent_of_their_mean_size": 1.0}, "PBEsol against r²SCAN": {"on_each_member's_sign": {"agree": 4, "disagree": 0}, "on_each_pair's_order": {"agree": 6, "disagree": 0}, "mean_difference": -0.0025, "mean_absolute_difference_as_percent_of_the_mean_size": 6.8, "mean_absolute_difference_in_changes_between_members_as_percent_of_their_mean_size": 6.8}}}, {"quantity": "the Hf 4f shift of the defect's own Hf, or else of the one whose bonds it changes most, or if our count of bonds finds none, of the one within 5.5 Å that has the largest initial-state shift, against its own site in the perfect crystal (or, if it's on none, the mean of the sites), in eV", "methods_and_checks": ["Each is a ΔSCF shift in VASP, with a whole core hole, on r²SCAN's structure in a cell of 180 sites, and is positive for a higher binding energy. A small v is a vacancy. This method missed its lab check: r²SCAN's shifts of hosts' atoms were a mean 56% off those measured for the same bonds at surfaces, at interfaces and in films, mostly too large at charged defects and too small at neutral ones, and its shifts of guests were 89% off. That of Si–H in silicon had the wrong sign, and no metal's line was checked. In our tests on a few gas molecules, this PAW file for Hf, with its frozen core, made Hf 4f shifts from the HfO₂ molecule's line about 0.3 eV (19%) larger than all-electron ΔSCF's in PySCF."], "members": [{"member": "Al_Si(-1)", "note": "The Hf is on or near a site of its own, 3.0 Å from the nearest part of the defect, and has 8 O at 2.13 to 2.29 Å. It was chosen for its initial-state shift.", "r²SCAN": -0.52, "HSE06": -0.53, "PBEsol": -0.49}, {"member": "B_Si(-1)", "note": "The Hf is on or near a site of its own, 2.8 Å from the nearest part of the defect, and has 8 O at 2.11 to 2.38 Å. It was chosen for its initial-state shift.", "r²SCAN": -0.49, "HSE06": -0.5, "PBEsol": -0.48}, {"member": "P_Si(+1)", "note": "The Hf is on or near a site of its own, 3.0 Å from the nearest part of the defect, and has 8 O at 2.10 to 2.35 Å. It was chosen for its initial-state shift.", "r²SCAN": 0.46, "HSE06": 0.48, "PBEsol": 0.44}], "agreement": {"margin": 0.1, "all methods": {"on_each_member's_sign": {"agree": 3, "disagree": 0}, "on_each_pair's_order": {"agree": 2, "disagree": 0, "too_close_to_tell": 1}}, "HSE06 against r²SCAN": {"on_each_member's_sign": {"agree": 3, "disagree": 0}, "on_each_pair's_order": {"agree": 2, "disagree": 0, "too_close_to_tell": 1}, "mean_difference": 0.0, "mean_absolute_difference_as_percent_of_the_mean_size": 2.7, "mean_absolute_difference_in_changes_between_members_as_percent_of_their_mean_size": 3.1}, "PBEsol against r²SCAN": {"on_each_member's_sign": {"agree": 3, "disagree": 0}, "on_each_pair's_order": {"agree": 2, "disagree": 0, "too_close_to_tell": 1}, "mean_difference": 0.00667, "mean_absolute_difference_as_percent_of_the_mean_size": 4.1, "mean_absolute_difference_in_changes_between_members_as_percent_of_their_mean_size": 5.1}}}, {"quantity": "the Si 2p shift of the defect's own Si, or else of the one whose bonds it changes most, or if our count of bonds finds none, of the one within 5.5 Å that has the largest initial-state shift, against its own site in the perfect crystal (or, if it's on none, the mean of the sites), in eV", "methods_and_checks": ["Each is a ΔSCF shift in VASP, with a whole core hole, on r²SCAN's structure in a cell of 180 sites, and is positive for a higher binding energy. A small v is a vacancy. This method missed its lab check: r²SCAN's shifts of hosts' atoms were a mean 56% off those measured for the same bonds at surfaces, at interfaces and in films, mostly too large at charged defects and too small at neutral ones, and its shifts of guests were 89% off. That of Si–H in silicon had the wrong sign, and no metal's line was checked. In our tests on a few gas molecules, the frozen core of this PAW file for Si made Si 2p shifts about 10% larger than all-electron ΔSCF's in PySCF with bonds to F or Cl, and about 20% with bonds to O."], "members": [{"member": "Al_Si(-1)", "note": "The Si is on or near a site of its own, 3.6 Å from the nearest part of the defect, and has 4 O at 1.62 to 1.63 Å. It was chosen for its initial-state shift.", "r²SCAN": -0.27, "HSE06": -0.27, "PBEsol": -0.26}, {"member": "B_Si(-1)", "note": "The Si is on or near a site of its own, 3.6 Å from the nearest part of the defect, and has 4 O at 1.62 to 1.63 Å. It was chosen for its initial-state shift.", "r²SCAN": -0.27, "HSE06": -0.27, "PBEsol": -0.26}, {"member": "P_Si(+1)", "note": "The Si is on or near a site of its own, 3.6 Å from the nearest part of the defect, and has 4 O at 1.62 to 1.63 Å. It was chosen for its initial-state shift.", "r²SCAN": 0.27, "HSE06": 0.28, "PBEsol": 0.27}, {"member": "P_Si(-1)", "note": "The Si is on or near a site of its own, 2.3 Å from the nearest part of the defect, and has 4 O at 1.67 to 1.71 Å and 1 P at 2.31 Å.", "r²SCAN": -0.61, "HSE06": -0.59, "PBEsol": -0.58}], "agreement": {"margin": 0.1, "all methods": {"on_each_member's_sign": {"agree": 4, "disagree": 0}, "on_each_pair's_order": {"agree": 5, "disagree": 0, "too_close_to_tell": 1}}, "HSE06 against r²SCAN": {"on_each_member's_sign": {"agree": 4, "disagree": 0}, "on_each_pair's_order": {"agree": 5, "disagree": 0, "too_close_to_tell": 1}, "mean_difference": 0.0075, "mean_absolute_difference_as_percent_of_the_mean_size": 2.1, "mean_absolute_difference_in_changes_between_members_as_percent_of_their_mean_size": 2.7}, "PBEsol against r²SCAN": {"on_each_member's_sign": {"agree": 4, "disagree": 0}, "on_each_pair's_order": {"agree": 5, "disagree": 0, "too_close_to_tell": 1}, "mean_difference": 0.0125, "mean_absolute_difference_as_percent_of_the_mean_size": 3.5, "mean_absolute_difference_in_changes_between_members_as_percent_of_their_mean_size": 3.4}}}]}